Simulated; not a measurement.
{"step": "AlHI2* → AlI2* + H*", "face": "NiAl(110)", "method": "r²SCAN+rVV10 single points in two plane-wave PAW programs, our DFT code and VASP 6.6.1 (at 600 eV, mostly on its GW or hard potentials, with real-space projectors and from a rough start in RPBE), on a saddle and the minima on its two sides, as rev-vdW-DF2 made them from a learned potential's path. They share the slab of 64 atoms, the k-mesh and the smearing. Both values are without spin, so that they can be compared. rev-vdW-DF2 found no moment at the saddle, though r²SCAN may have a lower, magnetic state. The minima needn't be the lowest states of the reactants and products, and a star marks what is adsorbed. This tests the programs, and says nothing of the functional's own error.", "bonded": {"before": "Al to 2 Al and 2 Ni; H to 1 Ni", "top": "Al to 2 Al and 2 Ni; H to 1 Ni; I to 1 Al", "after": "Al to 2 Al and 2 Ni; H to 2 Ni"}, "top_above_the_minimum_before_it_eV": {"our DFT code": 0.07, "VASP": 0.079, "difference": "0.009 eV, of values near zero"}, "top_above_the_minimum_after_it_eV": {"our DFT code": 0.154, "VASP": 0.159, "difference": "0.005 eV, 3.2% of their mean size"}, "run_times": ["r²SCAN+rVV10 single point on a slab in our DFT code, with a search for lower electronic states, 3 runs (68 atoms): 112 to 141 s each on 16 vCPUs (AMD EPYC)."]}